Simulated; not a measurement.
{"material": "Pm-3m LaCd(110) on P6₃cm YInO₃(11-20)", "family": "metals on semiconductors and insulators", "design": {"substrate": "YInO3", "film": "LaCd", "fit": 1}, "method": "One abrupt interface between two stoichiometric slabs in vacuum, at 0 K, with the film strained to the substrate. Indices are on the axes of each space group's standard setting. Each crystal was relaxed beforehand in r²SCAN+rVV10 in VASP. The learned potential PET-MAD ranked its faces and endings, and with D3 chose the arrangement, and but for magnetic metals and some other magnets set the film's thinning and inner displacements and each slab's far face, which DFT holds as they are. r²SCAN+rVV10 in our DFT code (PAW, 480 eV, dipole correction) relaxed up to 6 Å on each side of the interface, and the same atoms of each slab alone, for up to three pairs of endings. The values are those of the pair with the highest work of separation less the cost of its two cuts, which is the potential's less what the bare slabs gain in DFT. Band edges are those of the unstrained bulk crystals in HSE06, plus any spin–orbit shift from r²SCAN in VASP, lined up by the atoms' potentials in each slab's middle, and followed to the interface along any field there.", "check_against_measurements": {"summary": "The barriers were compared with published measurements on 249 pairs, whatever face was measured and with a pair's two barriers related by its measured gap, and were 0.45 eV off for electrons and 0.53 for holes (root mean square), with the largest misses on wide gaps. Their differences between two substrates under one metal beat predicting none, though for electrons only narrowly without the gaps of over 5 eV, but those between two metals on one substrate didn't: they were 0.44 eV off against 0.38, though 70% of those measured at 0.2 eV or more had the right sign. The works were compared with those of 62 pairs, mostly from liquid drops on ceramics or glass and then raised by 28% (the median by which the solid metals' calculated surface energies exceed their liquids' measured surface tensions), and were 0.76 J/m² too high on average, most of all on nitrides, SiC and diamond, and their differences were worse than predicting none (1.04 against 0.54 J/m²). The dipole is unchecked. Where two metals' barriers were calculated to differ by 0.65 eV or more, the measured difference was typically a third of that, so a ranking of metals is the calculation's, and may not hold in real contacts. The 25 electron barriers that were calculated at 0.6 eV or less, with 1.5 eV or more for holes, were 0.5 eV too low on average. About a fifth of the library was added after this comparison: most of its magnets, ordered alloys and semimetals, every crystal of over 24 atoms, and those with Pr, Nd or a noble gas. Eleven electron barriers with those metals, seven of them Cr's, were then 0.77 eV off, or 0.43 without Cr on BN, which was 2.2 eV too low. Three more were stopped unfinished.", "properties": {"electron barrier": {"bar": "missed, with an error in a change of substrate of 0.63 eV, against a bar of 0.40 and 1.31 for predicting no change", "least_change_taken_as_resolved": "0.65 eV"}, "hole barrier": {"bar": "missed, with an error in a change of substrate of 0.80 eV, against a bar of 0.40 and 1.71 for predicting no change", "least_change_taken_as_resolved": "0.8 eV"}}, "failed": {"a barrier's change between two metals on one substrate": "an error of 0.44 eV, against a bar of 0.40 and 0.38 for predicting no change", "work of separation": "an error in a change of 1.04 J/m², against a bar of 0.45 and 0.54 for predicting no change"}}, "known_limit": "Against measurements of liquid metals on crystals with a gap, this method's works of separation did worse than predicting no change. They are those of ideal, clean faces, and can be many times the measured ones, above all on diamond, SiC and nitrides.", "warnings": ["Only those faces of YInO₃ that have small cells were tried, so it may have one of lower energy.", "Nothing tests how far the two crystals would react in time, or whether this interface could be grown. Other faces, endings or oxygen contents can give very different values."], "caution": "Some of these results are doubtful; see the notes after them.", "substrate": {"formula": "YInO3", "space_group": "P6_3cm", "lattice_lengths_A": [6.275, 6.275, 12.263], "face": "(11-20)", "cells_in_the_ending": 1, "outer_planes_before_relaxing": "In₃O₅, O at 0.4 Å, Y₆O₆ at 1.2 Å, In₃O₅ at 2.2 Å", "on_the_relaxed_bare_face": "each element's outermost atom lies at a depth of 0.0 Å for O, 0.2 Å for In and 1.2 Å for Y", "hse06_gap_eV": 3.57, "r2scan_rvv10_gap_without_spin_orbit_coupling_eV": 2.59, "spin_orbit_coupling_included": true, "bare_ionisation_energy_eV": 6.85, "bare_electron_affinity_eV": 3.27}, "film": {"formula": "LaCd", "space_group": "Pm-3m", "lattice_lengths_A": [3.905, 3.905, 3.905], "face": "(110)", "cells_in_the_ending": 1, "outer_planes_before_relaxing": "LaCd, LaCd at 2.8 Å", "on_the_relaxed_bare_face": "each element's outermost atom lies at a depth of 0.0 Å for La and 0.1 Å for Cd", "note": "The lattice lengths are the unstrained crystal's, and the bare levels the strained film's.", "bare_work_function_eV": 3.29}, "fit": "6 cells of LaCd(110) on 1 of YInO₃(11-20), with [1-10] along [1-100], in 133.3 Å² and 240 atoms; the film is strained by +4.7% and −1.6% in the plane and −2.5% along its normal", "values": {"electron_barrier_eV": -0.13, "hole_barrier_eV": 3.7, "work_of_separation_J_per_m2": 2.09, "shortest_distance_across_A": 2.2, "interface_dipole_eV": 0.15}, "standard_errors": {"electron_barrier_eV": 0.2, "hole_barrier_eV": 0.2, "interface_dipole_eV": 0.2}, "definitions": {"electron_barrier_eV": "The substrate's conduction edge less the Fermi level.", "hole_barrier_eV": "The Fermi level less the substrate's valence edge.", "work_of_separation_J_per_m2": "The energy to part the interface into two relaxed slabs, with the film still strained.", "shortest_distance_across_A": "The shortest distance between an atom of the substrate and one of the film.", "interface_dipole_eV": "How far joining raises the film's levels against the substrate's, from where a common vacuum level puts them.", "standard_errors": "Rough allowances for tied endings, a field in a slab, charge in r²SCAN's bands or a semimetal's gap on the k-mesh. They aren't statistical, and leave out the method's own error."}, "search": ["the learned potential PET-MAD, with D3's dispersion, relaxed 32 placings, and has a work of separation of 2.23 J/m² for this one", "YInO₃ ends, before relaxing and in one cell of its face, in In₃O₅, O at 0.4 Å, Y₆O₆ at 1.2 Å, In₃O₅ at 2.2 Å", "LaCd ends, before relaxing and in one cell of its face, in LaCd, LaCd at 2.8 Å"], "other_endings": [], "bonding": "shortest distance across 2.20 Å (La–O, the film's atom first); contacts within 1.17 times their covalent radii and 0.7 Å of both atoms' shortest: La–O 9.0 per nm² at 2.20–2.61 Å, Cd–In 1.5 per nm² at 2.77–2.93 Å", "structure": {"cell_A": [[10.869, 0.0, 0.0], [0.0, 12.263, 0.0], [0.0, 0.0, 44.8]], "symbols": "O O O In In In O O O Y Y Y Y Y Y O O O O O O O O O In In In O O O O O O In In In O O O Y Y Y Y Y Y O O O O O O O O O In In In O O O O O O In In In O O O Y Y Y Y Y Y O O O O O O O O O In In In O O O O O O In In In O O O Y Y Y Y Y Y O O O O O O O O O In In In O O O O O O In In In O O O Y Y Y Y Y Y O O O O O O O O O In In In O O O O O O In In In O O O Y Y Y Y Y Y O O O O O O O O O In In In O O O La Cd La Cd La Cd La Cd La Cd La Cd La Cd La Cd La Cd La Cd La Cd La Cd La Cd La Cd La Cd La Cd La Cd La Cd La Cd La Cd La Cd La Cd La Cd La Cd La Cd La Cd La Cd La Cd La Cd La Cd", "substrate_atoms": 180, "positions_from_the_learned_potential_A": [[0.0, 7.45, 6.84], [7.38, 11.36, 6.99], [3.5, 11.36, 6.99], [0.0, 9.47, 7.1], [7.25, 9.35, 7.1], [3.63, 9.35, 7.1], [7.14, 7.33, 7.02], [3.74, 7.34, 7.02], [0.0, 11.48, 7.13], [5.44, 12.05, 8.15], [5.44, 6.12, 8.07], [1.85, 0.36, 8.1], [9.1, 6.65, 8.1], [9.02, 0.36, 8.1], [1.78, 6.65, 8.1], [5.44, 3.82, 8.05], [5.44, 9.69, 8.15], [1.82, 2.72, 8.02], [9.07, 9.06, 8.15], [9.05, 2.72, 8.02], [1.81, 9.06, 8.15], [0.0, 5.35, 8.82], [3.85, 1.12, 8.97], [7.02, 1.12, 8.97], [3.62, 3.26, 8.92], [7.25, 3.26, 8.92], [0.0, 3.21, 8.92], [3.39, 5.39, 9.1], [7.48, 5.39, 9.1], [0.0, 1.06, 9.24], [5.44, 7.25, 9.96], [2.0, 11.48, 10.05], [8.87, 11.48, 10.04], [5.44, 9.35, 10.21], [1.82, 9.41, 10.2], [9.05, 9.41, 10.2], [1.63, 7.3, 10.23], [9.24, 7.3, 10.23], [5.44, 11.43, 10.34], [0.0, 12.23, 11.16], [0.0, 6.01, 11.16], [7.24, 0.44, 11.16], [3.61, 6.46, 11.16], [3.63, 0.44, 11.16], [7.26, 6.46, 11.16], [0.0, 3.62, 11.1], [0.0, 9.81, 11.18], [7.25, 2.94, 11.11], [3.62, 9.0, 11.18], [3.62, 2.94, 11.11], [7.25, 9.0, 11.18], [5.43, 5.33, 12.02], [9.21, 1.15, 12.11], [1.66, 1.15, 12.11], [9.06, 3.25, 12.2], [1.81, 3.25, 12.2], [5.43, 3.25, 12.2], [8.9, 5.33, 12.29], [1.97, 5.33, 12.29], [5.43, 1.15, 12.37], [0.0, 7.28, 13.07], [7.4, 11.46, 13.15], [3.46, 11.46, 13.15], [0.0, 9.38, 13.25], [7.25, 9.38, 13.25], [3.62, 9.38, 13.25], [7.1, 7.28, 13.33], [3.77, 7.28, 13.33], [0.0, 11.46, 13.43], [5.43, 12.2, 14.29], [5.43, 6.07, 14.29], [1.81, 0.37, 14.29], [9.06, 6.51, 14.29], [9.06, 0.37, 14.29], [1.81, 6.51, 14.29], [5.43, 3.65, 14.29], [5.43, 9.78, 14.29], [1.81, 2.91, 14.29], [9.06, 9.04, 14.29], [9.06, 2.91, 14.29], [1.81, 9.04, 14.29], [0.0, 5.33, 15.15], [3.77, 1.15, 15.25], [7.1, 1.15, 15.25], [3.62, 3.25, 15.34], [7.25, 3.25, 15.34], [0.0, 3.25, 15.34], [3.46, 5.33, 15.43], [7.4, 5.33, 15.43], [0.0, 1.15, 15.51], [5.43, 7.28, 16.21], [1.97, 11.46, 16.29], [8.9, 11.46, 16.29], [5.43, 9.38, 16.38], [1.81, 9.38, 16.38], [9.06, 9.38, 16.38], [1.66, 7.28, 16.47], [9.21, 7.28, 16.47], [5.43, 11.46, 16.57], [0.0, 12.2, 17.43], [0.0, 6.07, 17.43], [7.25, 0.37, 17.43], [3.62, 6.51, 17.43], [3.62, 0.37, 17.43], [7.25, 6.51, 17.43], [0.0, 3.65, 17.43], [0.0, 9.78, 17.43], [7.25, 2.91, 17.43], [3.62, 9.04, 17.43], [3.62, 2.91, 17.43], [7.25, 9.04, 17.43], [5.43, 5.33, 18.29], [9.21, 1.15, 18.39], [1.66, 1.15, 18.39], [9.06, 3.25, 18.48], [1.81, 3.25, 18.48], [5.43, 3.25, 18.47], [8.9, 5.33, 18.57], [1.97, 5.33, 18.57], [5.43, 1.15, 18.65], [0.0, 7.28, 19.35], [7.4, 11.46, 19.43], [3.46, 11.46, 19.43], [0.0, 9.38, 19.52], [7.25, 9.38, 19.52], [3.62, 9.38, 19.52], [7.07, 7.28, 19.65], [3.77, 7.29, 19.64], [10.87, 11.46, 19.75], [5.46, 12.19, 20.49], [5.41, 6.03, 20.52], [1.81, 0.38, 20.52], [9.04, 6.5, 20.52], [9.06, 0.38, 20.5], [1.82, 6.52, 20.5], [5.4, 3.61, 20.58], [5.43, 9.77, 20.57], [1.79, 2.89, 20.58], [9.05, 9.03, 20.65], [9.06, 2.93, 20.57], [1.82, 9.13, 20.65], [0.01, 5.38, 21.36], [3.81, 1.11, 21.49], [7.11, 1.13, 21.5], [3.58, 3.24, 21.62], [7.24, 3.26, 21.58], [10.85, 3.26, 21.62], [3.43, 5.32, 21.78], [7.35, 5.34, 21.76], [10.86, 1.13, 21.82], [5.37, 7.21, 22.46], [2.0, 11.54, 22.77], [8.82, 11.4, 22.62], [5.4, 9.36, 22.61], [1.89, 9.44, 22.77], [8.93, 9.3, 22.77], [1.72, 7.34, 22.73], [9.07, 7.19, 22.85], [5.5, 11.47, 22.87], [10.76, 12.02, 23.57], [0.08, 6.14, 23.52], [7.31, 0.51, 23.62], [3.54, 6.53, 23.7], [3.78, 0.39, 23.56], [7.08, 6.57, 23.62], [10.68, 3.83, 23.62], [10.82, 9.65, 23.72], [7.32, 2.82, 23.61], [3.73, 9.05, 23.89], [3.41, 2.67, 23.64], [7.06, 8.94, 23.89], [5.32, 6.9, 25.29], [9.35, 1.12, 24.72], [0.45, 11.54, 25.72], [8.99, 3.32, 24.89], [1.68, 3.15, 24.86], [5.37, 3.42, 24.68], [10.59, 7.1, 25.56], [1.9, 5.34, 24.81], [5.5, 1.12, 24.94], [0.0, 1.23, 37.96], [2.72, 3.27, 37.77], [2.71, 1.23, 35.18], [10.87, 3.28, 35.38], [10.86, 1.23, 32.57], [2.71, 3.28, 32.57], [2.66, 1.1, 29.99], [10.85, 3.27, 29.69], [10.52, 1.02, 26.82], [2.79, 3.06, 27.59], [5.44, 1.23, 37.96], [8.16, 3.27, 37.77], [8.15, 1.23, 35.18], [5.43, 3.28, 35.38], [5.43, 1.23, 32.57], [8.15, 3.28, 32.57], [8.12, 1.19, 29.96], [5.41, 3.27, 29.83], [5.52, 1.05, 27.17], [8.18, 3.55, 27.57], [0.0, 5.32, 37.96], [2.72, 7.36, 37.77], [2.71, 5.31, 35.18], [10.87, 7.37, 35.38], [10.86, 5.32, 32.57], [2.71, 7.36, 32.57], [2.72, 5.34, 30.01], [0.03, 7.46, 29.59], [0.44, 5.46, 26.87], [2.78, 7.69, 27.56], [5.44, 5.32, 37.96], [8.16, 7.36, 37.77], [8.15, 5.31, 35.18], [5.43, 7.37, 35.38], [5.43, 5.32, 32.57], [8.15, 7.36, 32.57], [8.17, 5.39, 30.06], [5.36, 7.61, 29.64], [5.28, 5.47, 27.13], [8.18, 7.27, 27.42], [0.0, 9.41, 37.96], [2.72, 11.45, 37.77], [2.71, 9.4, 35.18], [10.87, 11.45, 35.38], [10.86, 9.41, 32.57], [2.71, 11.45, 32.57], [2.66, 9.5, 29.95], [10.79, 11.33, 29.61], [10.86, 9.32, 26.18], [2.85, 11.28, 27.29], [5.44, 9.41, 37.96], [8.16, 11.45, 37.77], [8.15, 9.4, 35.18], [5.43, 11.45, 35.38], [5.43, 9.41, 32.57], [8.15, 11.45, 32.57], [8.17, 9.32, 29.85], [5.49, 11.21, 29.72], [5.43, 9.1, 25.87], [7.94, 11.11, 27.35]], "relaxed_positions_A": [[0.0, 7.45, 6.84], [7.38, 11.36, 6.99], [3.5, 11.36, 6.99], [0.0, 9.47, 7.1], [7.25, 9.35, 7.1], [3.63, 9.35, 7.1], [7.14, 7.33, 7.02], [3.74, 7.34, 7.02], [0.0, 11.48, 7.13], [5.44, 12.05, 8.15], [5.44, 6.12, 8.07], [1.85, 0.36, 8.1], [9.1, 6.65, 8.1], [9.02, 0.36, 8.1], [1.78, 6.65, 8.1], [5.44, 3.82, 8.05], [5.44, 9.69, 8.15], [1.82, 2.72, 8.02], [9.07, 9.06, 8.15], [9.05, 2.72, 8.02], [1.81, 9.06, 8.15], [0.0, 5.35, 8.82], [3.85, 1.12, 8.97], [7.02, 1.12, 8.97], [3.62, 3.26, 8.92], [7.25, 3.26, 8.92], [0.0, 3.21, 8.92], [3.39, 5.39, 9.1], [7.48, 5.39, 9.1], [0.0, 1.06, 9.24], [5.44, 7.25, 9.96], [2.0, 11.48, 10.05], [8.87, 11.48, 10.04], [5.44, 9.35, 10.21], [1.82, 9.41, 10.2], [9.05, 9.41, 10.2], [1.63, 7.3, 10.23], [9.24, 7.3, 10.23], [5.44, 11.43, 10.34], [0.0, 12.23, 11.16], [0.0, 6.01, 11.16], [7.24, 0.44, 11.16], [3.61, 6.46, 11.16], [3.63, 0.44, 11.16], [7.26, 6.46, 11.16], [0.0, 3.62, 11.1], [0.0, 9.81, 11.18], [7.25, 2.94, 11.11], [3.62, 9.0, 11.18], [3.62, 2.94, 11.11], [7.25, 9.0, 11.18], [5.43, 5.33, 12.02], [9.21, 1.15, 12.11], [1.66, 1.15, 12.11], [9.06, 3.25, 12.2], [1.81, 3.25, 12.2], [5.43, 3.25, 12.2], [8.9, 5.33, 12.29], [1.97, 5.33, 12.29], [5.43, 1.15, 12.37], [0.0, 7.28, 13.07], [7.4, 11.46, 13.15], [3.46, 11.46, 13.15], [0.0, 9.38, 13.25], [7.25, 9.38, 13.25], [3.62, 9.38, 13.25], [7.1, 7.28, 13.33], [3.77, 7.28, 13.33], [0.0, 11.46, 13.43], [5.43, 12.2, 14.29], [5.43, 6.07, 14.29], [1.81, 0.37, 14.29], [9.06, 6.51, 14.29], [9.06, 0.37, 14.29], [1.81, 6.51, 14.29], [5.43, 3.65, 14.29], [5.43, 9.78, 14.29], [1.81, 2.91, 14.29], [9.06, 9.04, 14.29], [9.06, 2.91, 14.29], [1.81, 9.04, 14.29], [0.0, 5.33, 15.15], [3.77, 1.15, 15.25], [7.1, 1.15, 15.25], [3.62, 3.25, 15.34], [7.25, 3.25, 15.34], [0.0, 3.25, 15.34], [3.46, 5.33, 15.43], [7.4, 5.33, 15.43], [0.0, 1.15, 15.51], [5.43, 7.28, 16.21], [1.97, 11.46, 16.29], [8.9, 11.46, 16.29], [5.43, 9.38, 16.38], [1.81, 9.38, 16.38], [9.06, 9.38, 16.38], [1.66, 7.28, 16.47], [9.21, 7.28, 16.47], [5.43, 11.46, 16.57], [0.0, 12.2, 17.43], [0.0, 6.07, 17.43], [7.25, 0.37, 17.43], [3.62, 6.51, 17.43], [3.62, 0.37, 17.43], [7.25, 6.51, 17.43], [0.0, 3.65, 17.43], [0.0, 9.78, 17.43], [7.25, 2.91, 17.43], [3.62, 9.04, 17.43], [3.62, 2.91, 17.43], [7.25, 9.04, 17.43], [5.43, 5.33, 18.29], [9.21, 1.15, 18.39], [1.66, 1.15, 18.39], [9.06, 3.25, 18.48], [1.81, 3.25, 18.48], [5.43, 3.25, 18.47], [8.9, 5.33, 18.57], [1.97, 5.33, 18.57], [5.43, 1.15, 18.65], [0.0, 7.28, 19.35], [7.4, 11.46, 19.43], [3.46, 11.46, 19.43], [0.0, 9.38, 19.52], [7.25, 9.38, 19.52], [3.62, 9.38, 19.52], [7.07, 7.28, 19.62], [3.77, 7.28, 19.61], [10.87, 11.46, 19.72], [5.46, 12.19, 20.52], [5.4, 6.02, 20.53], [1.81, 0.39, 20.54], [9.03, 6.51, 20.54], [9.06, 0.38, 20.52], [1.82, 6.54, 20.52], [5.4, 3.63, 20.57], [5.43, 9.78, 20.55], [1.79, 2.88, 20.58], [9.05, 9.0, 20.65], [9.05, 2.92, 20.56], [1.82, 9.11, 20.65], [0.02, 5.38, 21.35], [3.81, 1.11, 21.49], [7.11, 1.12, 21.51], [3.58, 3.25, 21.65], [7.23, 3.26, 21.61], [10.84, 3.26, 21.64], [3.42, 5.34, 21.75], [7.35, 5.35, 21.73], [10.85, 1.12, 21.79], [5.36, 7.2, 22.44], [2.01, 11.53, 22.72], [8.83, 11.4, 22.59], [5.39, 9.35, 22.59], [1.89, 9.43, 22.79], [8.93, 9.3, 22.79], [1.72, 7.33, 22.73], [9.07, 7.18, 22.84], [5.49, 11.47, 22.87], [10.76, 12.02, 23.58], [0.08, 6.12, 23.53], [7.33, 0.48, 23.65], [3.52, 6.51, 23.71], [3.77, 0.38, 23.57], [7.07, 6.58, 23.62], [10.62, 3.84, 23.63], [10.82, 9.66, 23.71], [7.34, 2.79, 23.63], [3.74, 9.03, 23.9], [3.41, 2.65, 23.66], [7.05, 8.93, 23.87], [5.34, 6.9, 25.28], [9.35, 1.07, 24.71], [0.5, 11.54, 25.69], [8.99, 3.25, 24.92], [1.7, 3.15, 24.88], [5.37, 3.39, 24.65], [10.63, 7.12, 25.54], [1.9, 5.33, 24.75], [5.49, 1.11, 24.92], [0.01, 1.25, 38.02], [2.73, 3.29, 37.84], [2.72, 1.24, 35.24], [10.87, 3.3, 35.44], [10.87, 1.25, 32.63], [2.72, 3.29, 32.63], [2.69, 1.11, 30.03], [10.88, 3.28, 29.62], [10.65, 1.02, 26.82], [2.76, 3.09, 27.61], [5.44, 1.25, 38.02], [8.16, 3.29, 37.84], [8.15, 1.24, 35.24], [5.44, 3.3, 35.44], [5.44, 1.25, 32.63], [8.15, 3.29, 32.63], [8.15, 1.23, 29.94], [5.39, 3.3, 29.9], [5.49, 1.11, 27.16], [8.21, 3.6, 27.56], [0.01, 5.34, 38.02], [2.73, 7.38, 37.84], [2.72, 5.33, 35.24], [10.87, 7.38, 35.44], [10.87, 5.34, 32.63], [2.72, 7.38, 32.63], [2.7, 5.38, 30.02], [0.06, 7.48, 29.58], [0.38, 5.48, 26.88], [2.78, 7.64, 27.57], [5.44, 5.34, 38.02], [8.16, 7.38, 37.84], [8.15, 5.33, 35.24], [5.44, 7.38, 35.44], [5.44, 5.34, 32.63], [8.15, 7.38, 32.63], [8.18, 5.45, 30.08], [5.35, 7.61, 29.65], [5.34, 5.49, 27.12], [8.25, 7.21, 27.39], [0.01, 9.43, 38.02], [2.73, 11.47, 37.84], [2.72, 9.42, 35.24], [10.87, 11.47, 35.44], [10.87, 9.43, 32.63], [2.72, 11.47, 32.63], [2.7, 9.56, 29.93], [10.79, 11.34, 29.57], [10.87, 9.33, 26.19], [2.74, 11.42, 27.22], [5.44, 9.43, 38.02], [8.16, 11.47, 37.84], [8.15, 9.42, 35.24], [5.44, 11.47, 35.44], [5.44, 9.43, 32.63], [8.15, 11.47, 32.63], [8.17, 9.32, 29.84], [5.54, 11.25, 29.74], [5.39, 9.1, 25.84], [7.98, 11.19, 27.34]], "largest_force_eV_per_A": 0.031}, "notes_on_the_results": {"warnings": ["The Fermi level has reached r²SCAN's own conduction band, whose carriers hold it back, so the barriers are less sure. The edges are read just behind the relaxed atoms.", "A negative barrier's size isn't reliable, since the edges were corrected after the charge had settled, and the k-mesh misses the band's extremum. It means that there is little or no barrier, and that the other is about the gap.", "The joined cell has rearranged, moving an atom of O in YInO₃ by 2.6 Å and an atom of La in LaCd by 1.4 Å, and another search could end elsewhere.", "The crystals have begun to react or mix, and the values include that. These atoms have lost at least half of their shortest bonds to their own crystal, and are bonded to the other: 1 O of YInO₃ (from In to La) and 1 O of YInO₃ (from Y to La)."]}, "run_times": ["structure search with the learned potential PET-MAD and D3 (240 atoms): 636 s on 16 vCPUs (AMD EPYC).", "r²SCAN+rVV10 potentials and edges of a bulk crystal in our DFT code (30 atoms): 14 s on 16 vCPUs (Intel Xeon).", "HSE06 band edges of a bulk crystal in our DFT code (30 atoms): 16 s on 60 vCPUs (AMD EPYC).", "r²SCAN+rVV10 relaxation of a slab in our DFT code, 2 runs (180 to 240 atoms): 276 to 1,145 s each on 16 vCPUs (Intel Xeon).", "r²SCAN+rVV10 single point of a slab in our DFT code, 2 runs (180 to 240 atoms): 200 to 633 s each on 60 vCPUs (AMD EPYC).", "r²SCAN+rVV10 relaxation of a slab in our DFT code (60 atoms): 492 s on 16 vCPUs (Intel Xeon).", "r²SCAN+rVV10 single point of a slab in our DFT code (60 atoms): 1,460 s on 16 vCPUs (Intel Xeon)."]}